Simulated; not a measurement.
{"material": "Fm-3m HfC(100) on Fdd2 Sr₃P₄(110)", "family": "metals on semiconductors and insulators", "design": {"substrate": "Sr3P4", "film": "HfC", "fit": 1}, "method": "One abrupt interface between two stoichiometric slabs in vacuum, at 0 K, with the film strained to the substrate. Indices are on the axes of each space group's standard setting. Each crystal was relaxed beforehand in r²SCAN+rVV10 in VASP. The learned potential PET-MAD ranked its faces and endings, and with D3 chose the arrangement, and but for magnetic metals and some other magnets set the film's thinning and inner displacements and each slab's far face, which DFT holds as they are. r²SCAN+rVV10 in our DFT code (PAW, 480 eV, dipole correction) relaxed up to 6 Å on each side of the interface, and the same atoms of each slab alone, for up to three pairs of endings. The values are those of the pair with the highest work of separation less the cost of its two cuts, which is the potential's less what the bare slabs gain in DFT. Band edges are those of the unstrained bulk crystals in HSE06, plus any spin–orbit shift from r²SCAN in VASP, lined up by the atoms' potentials in each slab's middle, and followed to the interface along any field there.", "check_against_measurements": {"summary": "The barriers were compared with published measurements on 249 pairs, whatever face was measured and with a pair's two barriers related by its measured gap, and were 0.45 eV off for electrons and 0.53 for holes (root mean square), with the largest misses on wide gaps. Their differences between two substrates under one metal beat predicting none, though for electrons only narrowly without the gaps of over 5 eV, but those between two metals on one substrate didn't: they were 0.44 eV off against 0.38, though 70% of those measured at 0.2 eV or more had the right sign. The works were compared with those of 62 pairs, mostly from liquid drops on ceramics or glass and then raised by 28% (the median by which the solid metals' calculated surface energies exceed their liquids' measured surface tensions), and were 0.76 J/m² too high on average, most of all on nitrides, SiC and diamond, and their differences were worse than predicting none (1.04 against 0.54 J/m²). The dipole is unchecked. Where two metals' barriers were calculated to differ by 0.65 eV or more, the measured difference was typically a third of that, so a ranking of metals is the calculation's, and may not hold in real contacts. The 25 electron barriers that were calculated at 0.6 eV or less, with 1.5 eV or more for holes, were 0.5 eV too low on average. About a fifth of the library was added after this comparison: most of its magnets, ordered alloys and semimetals, every crystal of over 24 atoms, and those with Pr, Nd or a noble gas. Eleven electron barriers with those metals, seven of them Cr's, were then 0.77 eV off, or 0.43 without Cr on BN, which was 2.2 eV too low. Three more were stopped unfinished.", "properties": {"electron barrier": {"bar": "missed, with an error in a change of substrate of 0.63 eV, against a bar of 0.40 and 1.31 for predicting no change", "least_change_taken_as_resolved": "0.65 eV"}, "hole barrier": {"bar": "missed, with an error in a change of substrate of 0.80 eV, against a bar of 0.40 and 1.71 for predicting no change", "least_change_taken_as_resolved": "0.8 eV"}}, "failed": {"a barrier's change between two metals on one substrate": "an error of 0.44 eV, against a bar of 0.40 and 0.38 for predicting no change", "work of separation": "an error in a change of 1.04 J/m², against a bar of 0.45 and 0.54 for predicting no change"}}, "warnings": ["Nothing tests how far the two crystals would react in time, or whether this interface could be grown. Other faces, endings or oxygen contents can give very different values."], "caution": "Some of these results are doubtful; see the notes after them.", "substrate": {"formula": "Sr3P4", "space_group": "Fdd2", "lattice_lengths_A": [14.271, 17.356, 5.837], "face": "(110)", "cells_in_the_ending": 1, "outer_planes_before_relaxing": "P, Sr₂ at 0.7 Å, P₃ at 1.7 Å, Sr₂ at 2.6 Å", "on_the_relaxed_bare_face": "each element's outermost atom lies at a depth of 0.0 Å for P and 0.7 Å for Sr", "hse06_gap_eV": 1.5, "r2scan_rvv10_gap_without_spin_orbit_coupling_eV": 1.08, "spin_orbit_coupling_included": true, "bare_ionisation_energy_eV": 3.56, "bare_electron_affinity_eV": 2.06}, "film": {"formula": "HfC", "space_group": "Fm-3m", "lattice_lengths_A": [4.632, 4.632, 4.632], "face": "(100)", "cells_in_the_ending": 1, "outer_planes_before_relaxing": "HfC, HfC at 2.3 Å", "on_the_relaxed_bare_face": "each element's outermost atom lies at a depth of 0.0 Å for C and 0.1 Å for Hf", "note": "The lattice lengths are the unstrained crystal's, and the bare levels the strained film's.", "bare_work_function_eV": 4.13}, "fit": "13 cells of HfC(100) on 2 of Sr₃P₄(110), with [05-1] along [1-10], in 131.2 Å² and 242 atoms; the film is strained by −1.1% and −4.9% in the plane and +1.1% along its normal", "values": {"electron_barrier_eV": 0.87, "hole_barrier_eV": 0.63, "work_of_separation_J_per_m2": 1.0, "shortest_distance_across_A": 1.81, "interface_dipole_eV": 1.2}, "standard_errors": {}, "definitions": {"electron_barrier_eV": "The substrate's conduction edge less the Fermi level.", "hole_barrier_eV": "The Fermi level less the substrate's valence edge.", "work_of_separation_J_per_m2": "The energy to part the interface into two relaxed slabs, with the film still strained.", "shortest_distance_across_A": "The shortest distance between an atom of the substrate and one of the film.", "interface_dipole_eV": "How far joining raises the film's levels against the substrate's, from where a common vacuum level puts them."}, "search": ["the learned potential PET-MAD, with D3's dispersion, relaxed 32 placings, and has a work of separation of 1.15 J/m² for this one", "Sr₃P₄ ends, before relaxing and in one cell of its face, in P, Sr₂ at 0.7 Å, P₃ at 1.7 Å, Sr₂ at 2.6 Å", "HfC ends, before relaxing and in one cell of its face, in HfC, HfC at 2.3 Å"], "other_endings": [], "bonding": "shortest distance across 1.81 Å (C–P, the film's atom first); contacts within 1.17 times their covalent radii and 0.7 Å of both atoms' shortest: C–P 1.5 per nm² at 1.81–1.82 Å, C–Sr 2.3 per nm² at 2.80–2.81 Å, Hf–Sr 2.3 per nm² at 3.30–3.49 Å", "structure": {"cell_A": [[0.0, 11.235, 0.0], [-11.674, 0.0, 0.0], [0.0, 0.0, 46.08]], "symbols": "P Sr Sr P P P Sr Sr P P P Sr Sr P P Sr Sr P P P Sr Sr P P P Sr Sr P P Sr Sr P P P Sr Sr P P P Sr Sr P P Sr Sr P P P Sr Sr P P P Sr Sr P P Sr Sr P P P Sr Sr P P P Sr Sr P P Sr Sr P P P Sr Sr P P P Sr Sr P P Sr Sr P P P Sr Sr P P P Sr Sr P P Sr Sr P P P Sr Sr P P P Sr Sr P Hf C Hf C Hf C Hf C Hf C Hf C Hf C Hf C Hf C Hf C Hf C Hf C Hf C Hf C Hf C Hf C Hf C Hf C Hf C Hf C Hf C Hf C Hf C Hf C Hf C Hf C Hf C Hf C Hf C Hf C Hf C Hf C Hf C Hf C Hf C Hf C Hf C Hf C Hf C Hf C Hf C Hf C Hf C Hf C Hf C Hf C Hf C Hf C Hf C Hf C Hf C Hf C Hf C Hf C Hf C Hf C Hf C Hf C Hf C Hf C Hf C Hf C Hf C Hf C Hf C", "substrate_atoms": 112, "positions_from_the_learned_potential_A": [[-4.62, 2.71, 6.53], [-4.41, 5.53, 7.35], [-5.79, 0.09, 7.31], [-0.16, 3.04, 8.2], [-3.01, 10.35, 8.12], [-4.36, 8.57, 8.08], [-2.99, 2.29, 9.03], [-1.48, 8.09, 9.29], [-4.39, 7.2, 9.94], [-2.91, 5.51, 9.9], [-0.03, 1.63, 10.04], [-5.83, 4.58, 10.93], [-4.36, 10.21, 10.94], [-4.41, 1.93, 11.72], [-1.51, 9.47, 12.0], [-1.45, 1.21, 12.71], [-2.91, 6.79, 12.76], [-2.93, 9.78, 13.69], [-0.06, 5.91, 13.7], [-1.47, 4.19, 13.72], [-0.02, 9.06, 14.59], [-4.4, 3.45, 14.59], [-1.47, 2.7, 15.47], [-0.06, 0.98, 15.49], [-2.93, 8.35, 15.49], [-2.91, 0.11, 16.42], [-1.45, 5.68, 16.47], [-1.51, 8.66, 17.19], [-4.43, 4.93, 17.51], [-4.37, 7.91, 18.22], [-5.83, 2.26, 18.27], [-0.01, 5.25, 19.2], [-2.97, 1.38, 19.21], [-4.39, 10.9, 19.23], [-2.94, 4.53, 20.1], [-1.48, 10.15, 20.1], [-4.39, 9.4, 20.98], [-2.97, 7.68, 21.0], [-0.01, 3.82, 21.01], [-5.83, 6.81, 21.93], [-4.37, 1.15, 21.98], [-4.42, 4.15, 22.67], [-1.37, 0.43, 22.85], [-1.35, 3.46, 23.85], [-2.9, 8.99, 23.69], [-2.79, 0.92, 24.47], [-0.1, 8.07, 24.85], [-1.54, 6.38, 24.93], [-0.05, 11.1, 25.58], [-4.44, 5.39, 25.48], [-1.64, 5.17, 26.87], [-0.18, 3.52, 27.14], [-3.09, 10.71, 26.03], [-3.01, 2.08, 27.39], [-2.07, 8.35, 27.41], [-0.55, 11.03, 28.54], [-10.46, 2.71, 6.53], [-10.25, 5.53, 7.35], [-11.63, 0.09, 7.31], [-6.0, 3.04, 8.2], [-8.84, 10.35, 8.12], [-10.19, 8.57, 8.08], [-8.83, 2.29, 9.03], [-7.31, 8.09, 9.29], [-10.23, 7.2, 9.94], [-8.75, 5.51, 9.9], [-5.86, 1.63, 10.04], [-11.66, 4.58, 10.93], [-10.19, 10.21, 10.94], [-10.24, 1.93, 11.72], [-7.35, 9.47, 12.0], [-7.29, 1.21, 12.71], [-8.75, 6.79, 12.76], [-8.76, 9.78, 13.69], [-5.89, 5.91, 13.7], [-7.31, 4.19, 13.72], [-5.86, 9.06, 14.59], [-10.24, 3.45, 14.59], [-7.31, 2.7, 15.47], [-5.89, 0.98, 15.49], [-8.76, 8.35, 15.49], [-8.75, 0.11, 16.42], [-7.29, 5.68, 16.47], [-7.35, 8.66, 17.19], [-10.27, 4.93, 17.51], [-10.21, 7.91, 18.22], [-11.67, 2.26, 18.27], [-5.85, 5.25, 19.2], [-8.81, 1.38, 19.21], [-10.22, 10.9, 19.23], [-8.78, 4.53, 20.1], [-7.32, 10.15, 20.1], [-10.22, 9.4, 20.98], [-8.81, 7.68, 21.0], [-5.85, 3.82, 21.01], [-11.67, 6.81, 21.93], [-10.21, 1.15, 21.98], [-10.26, 4.18, 22.71], [-7.32, 0.36, 23.02], [-7.32, 3.36, 23.73], [-8.73, 8.94, 23.83], [-8.85, 0.66, 24.63], [-5.79, 7.96, 24.77], [-7.32, 6.31, 24.85], [-5.99, 0.09, 25.76], [-10.28, 5.65, 25.74], [-7.25, 4.89, 26.72], [-6.04, 3.06, 26.47], [-8.82, 10.57, 26.42], [-9.02, 2.25, 27.33], [-7.07, 8.01, 27.43], [-4.96, 10.18, 28.52], [-1.85, 6.35, 39.45], [-4.09, 5.92, 39.55], [-4.09, 5.92, 37.17], [-1.85, 6.35, 37.23], [-1.84, 6.35, 34.87], [-4.09, 5.92, 34.87], [-4.09, 5.93, 32.58], [-1.85, 6.36, 32.51], [-1.84, 6.32, 30.26], [-4.1, 5.92, 30.18], [-2.74, 10.68, 39.45], [-4.99, 10.24, 39.55], [-4.99, 10.24, 37.17], [-2.74, 10.68, 37.23], [-2.74, 10.68, 34.87], [-4.99, 10.24, 34.87], [-4.98, 10.25, 32.54], [-2.74, 10.68, 32.49], [-2.75, 10.68, 30.22], [-5.01, 10.25, 30.33], [-4.54, 8.08, 39.45], [-6.78, 7.65, 39.55], [-6.78, 7.65, 37.17], [-4.54, 8.08, 37.23], [-4.54, 8.08, 34.87], [-6.78, 7.65, 34.87], [-6.78, 7.65, 32.57], [-4.54, 8.08, 32.51], [-4.53, 8.05, 30.27], [-6.8, 7.66, 30.11], [-3.64, 3.76, 39.45], [-5.89, 3.33, 39.55], [-5.88, 3.33, 37.17], [-3.64, 3.76, 37.23], [-3.64, 3.76, 34.87], [-5.89, 3.33, 34.87], [-5.88, 3.34, 32.58], [-3.64, 3.76, 32.53], [-3.65, 3.78, 30.35], [-5.89, 3.34, 30.26], [-5.44, 1.17, 39.45], [-7.68, 0.74, 39.55], [-7.68, 0.74, 37.17], [-5.44, 1.17, 37.23], [-5.44, 1.17, 34.87], [-7.68, 0.74, 34.87], [-7.68, 0.74, 32.59], [-5.43, 1.17, 32.5], [-5.46, 1.22, 30.24], [-7.68, 0.76, 30.17], [-7.23, 9.81, 39.45], [-9.48, 9.38, 39.55], [-9.48, 9.38, 37.17], [-7.23, 9.81, 37.23], [-7.23, 9.81, 34.87], [-9.48, 9.38, 34.87], [-9.48, 9.38, 32.58], [-7.23, 9.81, 32.52], [-7.27, 9.83, 30.31], [-9.47, 9.37, 30.21], [-9.03, 7.22, 39.45], [-11.27, 6.79, 39.55], [-11.27, 6.79, 37.17], [-9.03, 7.22, 37.23], [-9.03, 7.22, 34.87], [-11.27, 6.79, 34.87], [-11.28, 6.77, 32.57], [-9.03, 7.22, 32.52], [-9.04, 7.21, 30.32], [-11.27, 6.78, 30.16], [-6.34, 5.49, 39.45], [-8.58, 5.06, 39.55], [-8.58, 5.06, 37.17], [-6.34, 5.49, 37.23], [-6.33, 5.49, 34.87], [-8.58, 5.06, 34.87], [-8.59, 5.06, 32.58], [-6.34, 5.5, 32.51], [-6.35, 5.48, 30.23], [-8.59, 5.05, 30.19], [-8.13, 2.9, 39.45], [-10.38, 2.47, 39.55], [-10.37, 2.47, 37.17], [-8.13, 2.9, 37.23], [-8.13, 2.9, 34.87], [-10.38, 2.47, 34.87], [-10.39, 2.47, 32.56], [-8.13, 2.9, 32.55], [-8.11, 2.91, 30.39], [-10.33, 2.45, 30.16], [-9.93, 0.31, 39.45], [-0.5, 11.11, 39.55], [-0.5, 11.11, 37.17], [-9.93, 0.3, 37.23], [-9.93, 0.31, 34.87], [-0.5, 11.11, 34.87], [-0.5, 11.11, 32.53], [-9.92, 0.31, 32.51], [-9.88, 0.3, 30.27], [-0.49, 11.11, 30.33], [-0.05, 8.95, 39.45], [-2.29, 8.52, 39.55], [-2.29, 8.52, 37.17], [-0.05, 8.95, 37.23], [-0.05, 8.95, 34.87], [-2.29, 8.52, 34.87], [-2.29, 8.52, 32.55], [-0.05, 8.94, 32.51], [-0.02, 8.91, 30.28], [-2.29, 8.5, 30.14], [-10.83, 4.63, 39.45], [-1.4, 4.19, 39.55], [-1.39, 4.2, 37.17], [-10.83, 4.63, 37.23], [-10.82, 4.63, 34.87], [-1.4, 4.19, 34.87], [-1.38, 4.19, 32.56], [-10.82, 4.62, 32.49], [-10.82, 4.62, 30.17], [-1.42, 4.2, 30.26], [-0.95, 2.03, 39.45], [-3.19, 1.6, 39.55], [-3.19, 1.6, 37.17], [-0.95, 2.03, 37.23], [-0.95, 2.03, 34.87], [-3.19, 1.6, 34.87], [-3.18, 1.6, 32.56], [-0.94, 2.03, 32.49], [-0.92, 2.09, 30.19], [-3.19, 1.63, 30.09]], "relaxed_positions_A": [[-4.62, 2.71, 6.53], [-4.41, 5.53, 7.35], [-5.79, 0.09, 7.31], [-0.16, 3.04, 8.2], [-3.01, 10.35, 8.12], [-4.36, 8.57, 8.08], [-2.99, 2.29, 9.03], [-1.48, 8.09, 9.29], [-4.39, 7.2, 9.94], [-2.91, 5.51, 9.9], [-0.03, 1.63, 10.04], [-5.83, 4.58, 10.93], [-4.36, 10.21, 10.94], [-4.41, 1.93, 11.72], [-1.51, 9.47, 12.0], [-1.45, 1.21, 12.71], [-2.91, 6.79, 12.76], [-2.93, 9.78, 13.69], [-0.06, 5.91, 13.7], [-1.47, 4.19, 13.72], [-0.02, 9.06, 14.59], [-4.4, 3.45, 14.59], [-1.47, 2.7, 15.47], [-0.06, 0.98, 15.49], [-2.93, 8.35, 15.49], [-2.91, 0.11, 16.42], [-1.45, 5.68, 16.47], [-1.51, 8.66, 17.19], [-4.43, 4.93, 17.51], [-4.37, 7.91, 18.22], [-5.83, 2.26, 18.27], [-0.01, 5.25, 19.2], [-2.97, 1.38, 19.21], [-4.39, 10.9, 19.23], [-2.94, 4.53, 20.1], [-1.48, 10.15, 20.1], [-4.39, 9.4, 20.98], [-2.97, 7.68, 21.0], [-0.01, 3.82, 21.01], [-5.83, 6.81, 21.93], [-4.37, 1.15, 21.98], [-4.43, 4.14, 22.68], [-1.42, 0.45, 22.87], [-1.39, 3.44, 23.81], [-2.91, 8.98, 23.71], [-2.86, 0.87, 24.48], [-0.09, 8.07, 24.85], [-1.55, 6.38, 24.84], [-0.04, 11.13, 25.59], [-4.46, 5.4, 25.5], [-1.62, 5.07, 26.71], [-0.2, 3.36, 26.86], [-3.05, 10.71, 26.11], [-2.98, 2.11, 27.39], [-2.01, 8.28, 27.4], [-0.54, 11.0, 28.59], [-10.46, 2.71, 6.53], [-10.25, 5.53, 7.35], [-11.63, 0.09, 7.31], [-6.0, 3.04, 8.2], [-8.84, 10.35, 8.12], [-10.19, 8.57, 8.08], [-8.83, 2.29, 9.03], [-7.31, 8.09, 9.29], [-10.23, 7.2, 9.94], [-8.75, 5.51, 9.9], [-5.86, 1.63, 10.04], [-11.66, 4.58, 10.93], [-10.19, 10.21, 10.94], [-10.24, 1.93, 11.72], [-7.35, 9.47, 12.0], [-7.29, 1.21, 12.71], [-8.75, 6.79, 12.76], [-8.76, 9.78, 13.69], [-5.89, 5.91, 13.7], [-7.31, 4.19, 13.72], [-5.86, 9.06, 14.59], [-10.24, 3.45, 14.59], [-7.31, 2.7, 15.47], [-5.89, 0.98, 15.49], [-8.76, 8.35, 15.49], [-8.75, 0.11, 16.42], [-7.29, 5.68, 16.47], [-7.35, 8.66, 17.19], [-10.27, 4.93, 17.51], [-10.21, 7.91, 18.22], [-11.67, 2.26, 18.27], [-5.85, 5.25, 19.2], [-8.81, 1.38, 19.21], [-10.22, 10.9, 19.23], [-8.78, 4.53, 20.1], [-7.32, 10.15, 20.1], [-10.22, 9.4, 20.98], [-8.81, 7.68, 21.0], [-5.85, 3.82, 21.01], [-11.67, 6.81, 21.93], [-10.21, 1.15, 21.98], [-10.27, 4.16, 22.72], [-7.33, 0.37, 23.03], [-7.32, 3.36, 23.73], [-8.75, 8.95, 23.81], [-8.85, 0.68, 24.65], [-5.79, 7.99, 24.8], [-7.33, 6.33, 24.81], [-5.97, 0.05, 25.74], [-10.31, 5.61, 25.65], [-7.29, 4.91, 26.66], [-6.05, 3.06, 26.52], [-8.82, 10.57, 26.44], [-9.0, 2.27, 27.33], [-7.16, 8.01, 27.41], [-4.96, 10.14, 28.57], [-1.84, 6.33, 39.53], [-4.08, 5.9, 39.62], [-4.08, 5.9, 37.24], [-1.84, 6.33, 37.3], [-1.84, 6.33, 34.94], [-4.08, 5.9, 34.94], [-4.09, 5.91, 32.64], [-1.84, 6.33, 32.58], [-1.84, 6.3, 30.33], [-4.09, 5.9, 30.21], [-2.73, 10.65, 39.53], [-4.98, 10.22, 39.62], [-4.98, 10.22, 37.24], [-2.74, 10.65, 37.3], [-2.73, 10.65, 34.94], [-4.98, 10.22, 34.94], [-4.97, 10.23, 32.58], [-2.73, 10.66, 32.56], [-2.74, 10.66, 30.27], [-5.0, 10.23, 30.39], [-4.53, 8.06, 39.53], [-6.77, 7.63, 39.62], [-6.77, 7.63, 37.24], [-4.53, 8.06, 37.3], [-4.53, 8.06, 34.94], [-6.77, 7.63, 34.94], [-6.77, 7.63, 32.63], [-4.53, 8.06, 32.57], [-4.53, 8.04, 30.3], [-6.81, 7.62, 30.17], [-3.63, 3.74, 39.53], [-5.88, 3.31, 39.62], [-5.87, 3.31, 37.24], [-3.63, 3.74, 37.3], [-3.63, 3.74, 34.94], [-5.88, 3.31, 34.94], [-5.87, 3.31, 32.64], [-3.63, 3.74, 32.59], [-3.64, 3.76, 30.39], [-5.88, 3.32, 30.31], [-5.43, 1.15, 39.53], [-7.67, 0.72, 39.62], [-7.67, 0.72, 37.24], [-5.43, 1.15, 37.3], [-5.43, 1.15, 34.94], [-7.67, 0.72, 34.94], [-7.67, 0.71, 32.65], [-5.42, 1.15, 32.57], [-5.44, 1.18, 30.28], [-7.68, 0.74, 30.22], [-7.22, 9.79, 39.53], [-9.47, 9.36, 39.62], [-9.47, 9.36, 37.24], [-7.23, 9.79, 37.3], [-7.22, 9.79, 34.94], [-9.47, 9.36, 34.94], [-9.47, 9.36, 32.64], [-7.23, 9.79, 32.58], [-7.25, 9.81, 30.35], [-9.45, 9.34, 30.25], [-9.02, 7.2, 39.53], [-11.26, 6.77, 39.62], [-11.26, 6.77, 37.24], [-9.02, 7.2, 37.3], [-9.02, 7.2, 34.94], [-11.26, 6.77, 34.94], [-11.27, 6.76, 32.63], [-9.02, 7.2, 32.59], [-9.03, 7.19, 30.38], [-11.26, 6.76, 30.22], [-6.33, 5.47, 39.53], [-8.57, 5.04, 39.62], [-8.57, 5.04, 37.24], [-6.33, 5.47, 37.3], [-6.33, 5.47, 34.94], [-8.57, 5.04, 34.94], [-8.57, 5.04, 32.65], [-6.33, 5.48, 32.57], [-6.34, 5.46, 30.3], [-8.58, 5.03, 30.22], [-8.12, 2.88, 39.53], [-10.37, 2.44, 39.62], [-10.36, 2.45, 37.24], [-8.12, 2.88, 37.3], [-8.12, 2.88, 34.94], [-10.37, 2.44, 34.94], [-10.37, 2.44, 32.63], [-8.12, 2.88, 32.61], [-8.1, 2.89, 30.44], [-10.32, 2.44, 30.21], [-9.92, 0.28, 39.53], [-0.49, 11.09, 39.62], [-0.49, 11.09, 37.24], [-9.92, 0.28, 37.3], [-9.92, 0.28, 34.94], [-0.49, 11.09, 34.94], [-0.49, 11.09, 32.58], [-9.91, 0.28, 32.57], [-9.89, 0.28, 30.31], [-0.48, 11.08, 30.39], [-0.04, 8.93, 39.53], [-2.28, 8.49, 39.62], [-2.28, 8.5, 37.24], [-0.04, 8.93, 37.3], [-0.04, 8.93, 34.94], [-2.28, 8.49, 34.94], [-2.28, 8.49, 32.62], [-0.04, 8.92, 32.58], [-0.02, 8.9, 30.31], [-2.28, 8.46, 30.19], [-10.82, 4.61, 39.53], [-1.39, 4.17, 39.62], [-1.38, 4.17, 37.24], [-10.82, 4.61, 37.3], [-10.82, 4.61, 34.94], [-1.39, 4.17, 34.94], [-1.38, 4.17, 32.62], [-10.82, 4.6, 32.56], [-10.81, 4.59, 30.28], [-1.4, 4.16, 30.29], [-0.94, 2.01, 39.53], [-3.18, 1.58, 39.62], [-3.18, 1.58, 37.24], [-0.94, 2.01, 37.3], [-0.94, 2.01, 34.94], [-3.18, 1.58, 34.94], [-3.18, 1.58, 32.63], [-0.93, 2.01, 32.57], [-0.92, 2.04, 30.27], [-3.18, 1.61, 30.15]], "largest_force_eV_per_A": 0.052}, "notes_on_the_results": {"known_limit": "Against measurements of liquid metals on crystals with a gap, this method's works of separation did worse than predicting no change. They are those of ideal, clean faces, and can be many times the measured ones, above all on diamond, SiC and nitrides. Our DFT code often warns that a k-mesh, which is shifted off Γ, lacks the crystal's symmetry. For 107 bulk crystals with that warning, the HSE06 gaps were within 0.1 eV of VASP's. Its effect on the slabs is untested. ", "warnings": ["The joined cell has rearranged, moving an atom of P in Sr₃P₄ by 2.5 Å, and another search could end elsewhere.", "The crystals have begun to react or mix, and the values include that. These atoms have lost at least half of their shortest bonds to their own crystal, and are bonded to the other: 2 P of Sr₃P₄ (from P to C).", "Alone, the slab of Sr₃P₄ has rearranged, moving an atom of P by 3.9 Å. Its bare levels are that slab's, and the work is measured against it."]}, "run_times": ["structure search with the learned potential PET-MAD and D3 (242 atoms): 358 s on 16 vCPUs (AMD EPYC).", "r²SCAN+rVV10 potentials and edges of a bulk crystal in our DFT code (14 atoms): 8 s on 16 vCPUs (AMD EPYC).", "HSE06 band edges of a bulk crystal in our DFT code (14 atoms): 17 s on 16 vCPUs (AMD EPYC).", "r²SCAN+rVV10 relaxation of a slab in our DFT code, 3 runs (112 to 242 atoms): 208 to 1,439 s each on 16 vCPUs (AMD EPYC, Intel Xeon).", "r²SCAN+rVV10 single point of a slab in our DFT code (242 atoms): 570 s on 60 vCPUs (AMD EPYC).", "r²SCAN+rVV10 single point of a slab in our DFT code, 2 runs (112 to 130 atoms): 141 to 275 s each on 16 vCPUs (Intel Xeon)."]}